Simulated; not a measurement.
{"series": "Thermal ALD on NiSi(111) with SiH2Cl2", "what_changes": "the metal's precursor", "about": "These values are gathered from the members' own records, and the series may have further members that aren't given here. A pair of members is compared in the methods that have both. The methods disagree on it if two put it in opposite orders, each by more than any stated margin, and it's otherwise too close to tell if one is within that margin. Signs are counted likewise. A percentage is null where the mean size is within the margin. Agreement between methods doesn't show that they're right.", "quantities": [{"quantity": "the lowest temperature at which the film grows, limited or not, in K", "methods_and_checks": ["Our own mean-field simulations of thermal ALD on one face of the film, every 25 °C from 50 to 650 °C, with rate constants from plane-wave DFT: rev-vdW-DF2's structures and vibrations, and each functional's single points. Doses are 10 Pa of the precursor for 2 s and 100 Pa of each co-reactant for 10 s. optB88-vdW is close kin to rev-vdW-DF2, and RPBE has no dispersion, which can give a molecule a false barrier to landing. The model has only the film's own surface and buries free carbon only where a quantity says so, so it can miss the decomposition that ends a real window. It assumes that by-products never return, so that an uphill cycle can run, that a dose of Si or B limits itself, and that just one layer of a compound film can react in a cycle, and mixes freely. It also assumes that H and a co-reactant's own species don't crowd the precursor's, though in DFT's layers they do. Many windows rest on that, so a note gives rev-vdW-DF2's value with shared crowding where it differs. Each cycle has its own list of steps, whose choice can change a carbon-bearing precursor's growth hundreds of times, and decide whether there is any. A full layer can jam, since a step's products need their whole size in it, which can give a false lack of growth. Growth can be very sensitive to those sizes: making one residue 7% smaller cut one cycle's a hundredfold, and giving fragments that differ only in H their own sizes, in place of one, moved some onsets by over 200 K, in several functionals alike. Growth counts as the film's where it's near its composition, the precursor doesn't go on depositing with its residues, and no one foreign solid stays favoured, with over one atom a nm² of its foreign elements on the face, through all the doses (in unlimited growth, the precursor's) of the last cycle, or of most of the last ones where they swing. One usually is after some dose, so a real film may be impure. Growth doesn't count as self-limited where a longer dose of the precursor, or of a co-reactant with Al or Zn, was found to raise the deposit steeply, to several layers. All four functionals put every checked deposition from a halide, a carbonyl or RuO4 too far uphill, by about half of its enthalpy's mean size, so a lack of growth, or etching, may be false even where they agree. This model missed our pass mark against published processes (70% of each outcome right, and temperatures within 50 K, better than guessing their median and 75% in order). So did an earlier version, whose cases guided its changes. It ran at its own doses, on flat faces, and is fitted to no case, but wasn't built blind to any. Growth counted, self-limited or not, at any temperature that the paper tried, unless one foreign solid stayed favoured. The figures are rev-vdW-DF2's. Its new cases are too few for a pass. Of 6 processes that grew the metal, it grew it in 3, but all of those are just old cases with one more dose. In 6 that grew an oxide or a nitride, it grew no metal, but nothing else either. For 7 precursors, its temperatures of decomposition were a mean 219 K from the published ones (42% of the absolute temperature; +162 K with its sign), or 120 K (23%; +40 K) if their carbon can become graphite, against 85 K for guessing their median. Many of the published ones are only upper bounds, and one is disputed. On the old cases, which are no test of the changes, it grew the metal in 19 of the 24 that did (RPBE in 4, and rev-vdW-DF2 in 2 if every adsorbate crowds every other), and wrongly in 3 of the 11 that didn't. It was off by 78 K (16%; +58 K) in 18 lowest reported temperatures of growth, against 47 K for guessing, and by 267 K (50%; +255 K) in 8 of decomposition, or 126 K (24%; +37 K) with graphite, against 86 K. Temperatures outside 50 to 650 °C count as those ends, and without graphite 9 of the 15 precursors didn't decompose below 650 °C. Most of the processes that grew the metal burn the ligands of Ru, Rh or Ir, and none confirms the model's growth from a chloride, or of a silicide or an aluminide. The model also missed our pass mark on published processes for Co, Cu, Ni, Pt, W and four nitrides, with no silicide or aluminide among them. They were listed beforehand, but the model was then changed after runs on closely related cycles, and a few weren't calculated. In rev-vdW-DF2 it grew the metal in 13 of 15 that did (7 if every adsorbate crowds every other, and 4 in RPBE), though two of those were only a Cu precursor's own decomposition. The count stayed at 13 until more of nitrogen's steps were added, which made it 14, but that came after these results had been seen, so the gain is no test. It grew the metal in just 2 of 12 more that had been set aside as poorer tests. It grew a conducting nitride in 2 of 10 that did, and only from 450 °C. Of 28 that gave an oxide, another nitride or nothing, it wrongly grew the conductor in 11 (4 with that crowding), and nothing in 14. With O₂ or O₃ as the only co-reactant, all 12 processes of Co, Cu, Ni and W really gave oxides, but it gave the metal in 7. It was off by a mean 122 K (23% of the absolute temperature; +89 K with its sign) in 11 lowest reported temperatures of growth, most of all on the nitrides, against 79 K for guessing their median. In 11 temperatures of decomposition, many only bounds and none on Cu or Ni, it was off by 264 K (51%; +264 K), or 135 K (26%; +84 K) with graphite, against 66 K. Those figures count as 650 °C the 2 that didn't grow below that, and the 7 that didn't decompose (1 with graphite)."], "members": [{"member": "Ni(CH2CHCH2)2", "note": "None up to 923 K in rev-vdW-DF2, r²SCAN+rVV10, optB88-vdW and RPBE. Any metal from the precursor by itself grows at this compound face's rates, though it would soon cover the face, so such growth may be false. The precursor's carbon has no sink in the model's main runs, so any that stays shuts the face, and limits the growth by assumption. A lack of deposition by the precursor alone, or a window's upper end, is therefore no sign that it's stable. In the other limit, if its carbon can also become graphite with no barrier, which may be too easy, the precursor alone first goes on depositing at 325 °C in rev-vdW-DF2. Only bare C atoms and chains become graphite, so any other fragments can jam the face, and delay that by over 100 K."}, {"member": "Ni(CH2CHCH2)Cp", "note": "None up to 923 K in rev-vdW-DF2, r²SCAN+rVV10, optB88-vdW and RPBE. The precursor's carbon has no sink in the model's main runs, so any that stays shuts the face, and limits the growth by assumption. A lack of deposition by the precursor alone, or a window's upper end, is therefore no sign that it's stable. In the other limit, if its carbon can also become graphite with no barrier, which may be too easy, the precursor alone still stops up to 650 °C in rev-vdW-DF2. Other residues, or fragments that don't reach bare C, can still shut the face, so that is no sign of stability either. "}, {"member": "Ni(CO)4", "note": "None up to 923 K in rev-vdW-DF2, r²SCAN+rVV10, optB88-vdW and RPBE. Any metal from the precursor by itself grows at this compound face's rates, though it would soon cover the face, so such growth may be false. The precursor's carbon has no sink in the model's main runs, so any that stays shuts the face, and limits the growth by assumption. A lack of deposition by the precursor alone, or a window's upper end, is therefore no sign that it's stable. In the other limit, if its carbon can also become graphite with no barrier, which may be too easy, the precursor alone first goes on depositing at 250 °C in rev-vdW-DF2. Only bare C atoms and chains become graphite, so any other fragments can jam the face, and delay that by over 100 K."}, {"member": "Ni(EtCp)2", "note": "None up to 923 K in rev-vdW-DF2, r²SCAN+rVV10, optB88-vdW and RPBE. Any metal from the precursor by itself grows at this compound face's rates, though it would soon cover the face, so such growth may be false. The precursor's carbon has no sink in the model's main runs, so any that stays shuts the face, and limits the growth by assumption. A lack of deposition by the precursor alone, or a window's upper end, is therefore no sign that it's stable. In the other limit, if its carbon can also become graphite with no barrier, which may be too easy, the precursor alone first goes on depositing at 325 °C in rev-vdW-DF2. Only bare C atoms and chains become graphite, so any other fragments can jam the face, and delay that by over 100 K. Growth counts as self-limited at 525 to 650 °C in r²SCAN+rVV10, though it's unlimited at a lower temperature. Only thresholds tell the two apart, so it may still rise in step with the dose."}, {"member": "Ni(Me-amd)2", "note": "None up to 923 K in rev-vdW-DF2, r²SCAN+rVV10, optB88-vdW and RPBE. Any metal from the precursor by itself grows at this compound face's rates, though it would soon cover the face, so such growth may be false. As the precursor lands, a ligand already lets go of much of its hold on the metal, so its binding includes that, and its first barriers aren't those of the whole molecule. Whether a search finds such a form is partly chance, and can make similar precursors' binding differ by over 2 eV. The precursor's carbon has no sink in the model's main runs, so any that stays shuts the face, and limits the growth by assumption. A lack of deposition by the precursor alone, or a window's upper end, is therefore no sign that it's stable. In the other limit, if its carbon can also become graphite with no barrier, which may be too easy, the precursor alone first goes on depositing at 150 °C in rev-vdW-DF2. Only bare C atoms and chains become graphite, so any other fragments can jam the face, and delay that by over 100 K. Growth counts as self-limited at 425 °C in r²SCAN+rVV10, though it's unlimited at a lower temperature. Only thresholds tell the two apart, so it may still rise in step with the dose. "}, {"member": "Ni(PF3)4", "note": "None up to 923 K in rev-vdW-DF2, r²SCAN+rVV10, optB88-vdW and RPBE. "}, {"member": "Ni(acac)2", "note": "None up to 923 K in rev-vdW-DF2, r²SCAN+rVV10, optB88-vdW and RPBE. The cycles already deposit from 748 K in rev-vdW-DF2 (solid C), 873 K in r²SCAN+rVV10 (solid C) and 748 K in optB88-vdW (solid C), and only the favouring of that solid keeps this from counting. How much of it would form wasn't calculated. Any metal from the precursor by itself grows at this compound face's rates, though it would soon cover the face, so such growth may be false. The precursor's carbon has no sink in the model's main runs, so any that stays shuts the face, and limits the growth by assumption. A lack of deposition by the precursor alone, or a window's upper end, is therefore no sign that it's stable. In the other limit, if its carbon can also become graphite with no barrier, which may be too easy, the precursor alone still stops up to 650 °C in rev-vdW-DF2. Other residues, or fragments that don't reach bare C, can still shut the face, so that is no sign of stability either. Near or below the simulated amounts of O*, DFT's layers rebuild the face or react, so their saturation is unsure, and a real face may go on reacting."}, {"member": "Ni(dmap)2", "note": "None up to 923 K in rev-vdW-DF2, r²SCAN+rVV10, optB88-vdW and RPBE. The cycles already deposit from 898 K in rev-vdW-DF2 (solid SiO2), and only the favouring of that solid keeps this from counting. How much of it would form wasn't calculated. As the precursor lands, a ligand already lets go of much of its hold on the metal, so its binding includes that, and its first barriers aren't those of the whole molecule. Whether a search finds such a form is partly chance, and can make similar precursors' binding differ by over 2 eV. The precursor's carbon has no sink in the model's main runs, so any that stays shuts the face, and limits the growth by assumption. A lack of deposition by the precursor alone, or a window's upper end, is therefore no sign that it's stable. In the other limit, if its carbon can also become graphite with no barrier, which may be too easy, the precursor alone still stops up to 650 °C in rev-vdW-DF2. Other residues, or fragments that don't reach bare C, can still shut the face, so that is no sign of stability either. Near or below the simulated amounts of O*, DFT's layers rebuild the face or react, so their saturation is unsure, and a real face may go on reacting."}, {"member": "Ni(iPr-amd)2", "note": "None up to 923 K in rev-vdW-DF2, r²SCAN+rVV10, optB88-vdW and RPBE. The cycles already deposit from 723 K in rev-vdW-DF2 (solid C), and only the favouring of that solid keeps this from counting. How much of it would form wasn't calculated. Any metal from the precursor by itself grows at this compound face's rates, though it would soon cover the face, so such growth may be false. At 550 to 600 °C in optB88-vdW the deposit rises in step with the precursor's dose, though the precursor alone deposits almost nothing. That run has only the shared steps, and may crowd the precursor's own O, N or Si differently, so either result may be false. As the precursor lands, a ligand already lets go of much of its hold on the metal, so its binding includes that, and its first barriers aren't those of the whole molecule. Whether a search finds such a form is partly chance, and can make similar precursors' binding differ by over 2 eV. The precursor's carbon has no sink in the model's main runs, so any that stays shuts the face, and limits the growth by assumption. A lack of deposition by the precursor alone, or a window's upper end, is therefore no sign that it's stable. In the other limit, if its carbon can also become graphite with no barrier, which may be too easy, the precursor alone first goes on depositing at 375 °C in rev-vdW-DF2. Only bare C atoms and chains become graphite, so any other fragments can jam the face, and delay that by over 100 K. Growth counts as self-limited at 525 °C in optB88-vdW, though it's unlimited at a lower temperature. Only thresholds tell the two apart, so it may still rise in step with the dose."}, {"member": "Ni(iPr-dad)2", "note": "None up to 923 K in rev-vdW-DF2, r²SCAN+rVV10, optB88-vdW and RPBE. The cycles already deposit from 748 K in rev-vdW-DF2 (solid C) and 698 K in optB88-vdW (solid C), and only the favouring of that solid keeps this from counting. How much of it would form wasn't calculated. Any metal from the precursor by itself grows at this compound face's rates, though it would soon cover the face, so such growth may be false. The precursor's carbon has no sink in the model's main runs, so any that stays shuts the face, and limits the growth by assumption. A lack of deposition by the precursor alone, or a window's upper end, is therefore no sign that it's stable. In the other limit, if its carbon can also become graphite with no barrier, which may be too easy, the precursor alone first goes on depositing at 375 °C in rev-vdW-DF2. Only bare C atoms and chains become graphite, so any other fragments can jam the face, and delay that by over 100 K. "}, {"member": "Ni(tmeda)Cl2", "note": "None up to 923 K in RPBE. With shared crowding, none. At 350 °C in rev-vdW-DF2; 425 to 475 °C in r²SCAN+rVV10 the deposit's ratio of Si to Ni is over an eighth off 1, so some or all of it is another silicide or the metal, though it counts as NiSi. Any metal from the precursor by itself grows at this compound face's rates, though it would soon cover the face, so such growth may be false. The precursor's carbon has no sink in the model's main runs, so any that stays shuts the face, and limits the growth by assumption. A lack of deposition by the precursor alone, or a window's upper end, is therefore no sign that it's stable. In the other limit, if its carbon can also become graphite with no barrier, which may be too easy, the precursor alone first goes on depositing at 650 °C in rev-vdW-DF2. Only bare C atoms and chains become graphite, so any other fragments can jam the face, and delay that by over 100 K. Each functional takes free Ni(tmeda)Cl2 at its own lowest spin, with 0 unpaired electrons in rev-vdW-DF2, but 2 in r²SCAN+rVV10 and 2 in RPBE. On the face they all began from rev-vdW-DF2's spin, so one that favours another may bind it too weakly, by up to several tenths of an eV. At 200 °C in optB88-vdW, where no growth is given, Ni starts to deposit within 200 more cycles, though perhaps not as the pure film. A functional was run so long at one temperature at most, so growth may start late at others too. At 200 °C in rev-vdW-DF2 the cycles don't settle, but swing, and their mean is given. Such swings need the model's uniform layer, and may not be real. In rev-vdW-DF2 at 350 to 400 °C a dose converts or removes nearly all of the main solid in the one layer within reach, so with a deeper reach it might go on.", "rev-vdW-DF2": 623.0, "r²SCAN+rVV10": 698.0, "optB88-vdW": 648.0}, {"member": "NiCl2", "note": "None up to 923 K in RPBE. With shared crowding, none. At 375 to 650 °C in rev-vdW-DF2; 425 to 525 °C in r²SCAN+rVV10; 375 to 400 °C in optB88-vdW the deposit's ratio of Si to Ni is over an eighth off 1, so some or all of it is another silicide or the metal, though it counts as NiSi. For this halide the functionals may err downhill. rev-vdW-DF2's enthalpy of NiCl2(g) → Ni(s) + Cl2(g) at 25 °C is 0.29 eV, 63% under CCSD(T)'s 0.78 (which uses the metal's measured sublimation), and optB88-vdW's is near it. So their growth, above all by the precursor alone, may be false or begin too cold. Any metal from the precursor by itself grows at this compound face's rates, though it would soon cover the face, so such growth may be false. In rev-vdW-DF2 NiCl2's dose is over 10,000 times its vapour pressure at 50 to 275 °C, so it would probably just condense there. The model doesn't let it, so any growth there may be false. Growth counts as self-limited at 225 to 525 °C in optB88-vdW, though it's unlimited at a lower temperature. Only thresholds tell the two apart, so it may still rise in step with the dose. In rev-vdW-DF2 at 275 to 400 °C a dose converts or removes nearly all of the main solid in the one layer within reach, so with a deeper reach it might go on.", "rev-vdW-DF2": 648.0, "r²SCAN+rVV10": 698.0, "optB88-vdW": 648.0}, {"member": "NiCp(NO)", "note": "None up to 923 K in rev-vdW-DF2, r²SCAN+rVV10, optB88-vdW and RPBE. The cycles already deposit from 798 K in rev-vdW-DF2 (solid C), 923 K in r²SCAN+rVV10 (solid C) and 773 K in optB88-vdW (solid C), and only the favouring of that solid keeps this from counting. How much of it would form wasn't calculated. The precursor's carbon has no sink in the model's main runs, so any that stays shuts the face, and limits the growth by assumption. A lack of deposition by the precursor alone, or a window's upper end, is therefore no sign that it's stable. In the other limit, if its carbon can also become graphite with no barrier, which may be too easy, the precursor alone still stops up to 650 °C in rev-vdW-DF2. Other residues, or fragments that don't reach bare C, can still shut the face, so that is no sign of stability either. Near or below the simulated amounts of N* and O*, DFT's layers rebuild the face or react, so their saturation is unsure, and a real face may go on reacting."}, {"member": "NiCp2", "note": "None up to 923 K in rev-vdW-DF2, r²SCAN+rVV10, optB88-vdW and RPBE. With shared crowding, 898 K. The cycles already deposit from 823 K in rev-vdW-DF2 (solid C) and 798 K in optB88-vdW (solid C), and only the favouring of that solid keeps this from counting. How much of it would form wasn't calculated. The precursor's carbon has no sink in the model's main runs, so any that stays shuts the face, and limits the growth by assumption. A lack of deposition by the precursor alone, or a window's upper end, is therefore no sign that it's stable. In the other limit, if its carbon can also become graphite with no barrier, which may be too easy, the precursor alone first goes on depositing at 525 °C in rev-vdW-DF2. Only bare C atoms and chains become graphite, so any other fragments can jam the face, and delay that by over 100 K. "}], "agreement": {"margin": 25.0, "all methods": {"on_each_member's_sign": {"agree": 2, "disagree": 0}, "on_each_pair's_order": {"agree": 0, "disagree": 0, "too_close_to_tell": 1}}, "r²SCAN+rVV10 against rev-vdW-DF2": {"on_each_member's_sign": {"agree": 2, "disagree": 0}, "on_each_pair's_order": {"agree": 0, "disagree": 0, "too_close_to_tell": 1}, "mean_difference": 62.5, "mean_absolute_difference_as_percent_of_the_mean_size": 9.8, "mean_absolute_difference_in_changes_between_members_as_percent_of_their_mean_size": null}, "optB88-vdW against rev-vdW-DF2": {"on_each_member's_sign": {"agree": 2, "disagree": 0}, "on_each_pair's_order": {"agree": 0, "disagree": 0, "too_close_to_tell": 1}, "mean_difference": 12.5, "mean_absolute_difference_as_percent_of_the_mean_size": 2.0, "mean_absolute_difference_in_changes_between_members_as_percent_of_their_mean_size": null}}}, {"quantity": "the lowest temperature at which the precursor by itself goes on depositing its metal, or a carbide, nitride, oxide or phosphide of it, in K", "methods_and_checks": ["Our own mean-field simulations of thermal ALD on one face of the film, every 25 °C from 50 to 650 °C, with rate constants from plane-wave DFT: rev-vdW-DF2's structures and vibrations, and each functional's single points. Doses are 10 Pa of the precursor for 2 s and 100 Pa of each co-reactant for 10 s. optB88-vdW is close kin to rev-vdW-DF2, and RPBE has no dispersion, which can give a molecule a false barrier to landing. The model has only the film's own surface and buries free carbon only where a quantity says so, so it can miss the decomposition that ends a real window. It assumes that by-products never return, so that an uphill cycle can run, that a dose of Si or B limits itself, and that just one layer of a compound film can react in a cycle, and mixes freely. It also assumes that H and a co-reactant's own species don't crowd the precursor's, though in DFT's layers they do. Many windows rest on that, so a note gives rev-vdW-DF2's value with shared crowding where it differs. Each cycle has its own list of steps, whose choice can change a carbon-bearing precursor's growth hundreds of times, and decide whether there is any. A full layer can jam, since a step's products need their whole size in it, which can give a false lack of growth. Growth can be very sensitive to those sizes: making one residue 7% smaller cut one cycle's a hundredfold, and giving fragments that differ only in H their own sizes, in place of one, moved some onsets by over 200 K, in several functionals alike. Growth counts as the film's where it's near its composition, the precursor doesn't go on depositing with its residues, and no one foreign solid stays favoured, with over one atom a nm² of its foreign elements on the face, through all the doses (in unlimited growth, the precursor's) of the last cycle, or of most of the last ones where they swing. One usually is after some dose, so a real film may be impure. Growth doesn't count as self-limited where a longer dose of the precursor, or of a co-reactant with Al or Zn, was found to raise the deposit steeply, to several layers. All four functionals put every checked deposition from a halide, a carbonyl or RuO4 too far uphill, by about half of its enthalpy's mean size, so a lack of growth, or etching, may be false even where they agree. This model missed our pass mark against published processes (70% of each outcome right, and temperatures within 50 K, better than guessing their median and 75% in order). So did an earlier version, whose cases guided its changes. It ran at its own doses, on flat faces, and is fitted to no case, but wasn't built blind to any. Growth counted, self-limited or not, at any temperature that the paper tried, unless one foreign solid stayed favoured. The figures are rev-vdW-DF2's. Its new cases are too few for a pass. Of 6 processes that grew the metal, it grew it in 3, but all of those are just old cases with one more dose. In 6 that grew an oxide or a nitride, it grew no metal, but nothing else either. For 7 precursors, its temperatures of decomposition were a mean 219 K from the published ones (42% of the absolute temperature; +162 K with its sign), or 120 K (23%; +40 K) if their carbon can become graphite, against 85 K for guessing their median. Many of the published ones are only upper bounds, and one is disputed. On the old cases, which are no test of the changes, it grew the metal in 19 of the 24 that did (RPBE in 4, and rev-vdW-DF2 in 2 if every adsorbate crowds every other), and wrongly in 3 of the 11 that didn't. It was off by 78 K (16%; +58 K) in 18 lowest reported temperatures of growth, against 47 K for guessing, and by 267 K (50%; +255 K) in 8 of decomposition, or 126 K (24%; +37 K) with graphite, against 86 K. Temperatures outside 50 to 650 °C count as those ends, and without graphite 9 of the 15 precursors didn't decompose below 650 °C. Most of the processes that grew the metal burn the ligands of Ru, Rh or Ir, and none confirms the model's growth from a chloride, or of a silicide or an aluminide. The model also missed our pass mark on published processes for Co, Cu, Ni, Pt, W and four nitrides, with no silicide or aluminide among them. They were listed beforehand, but the model was then changed after runs on closely related cycles, and a few weren't calculated. In rev-vdW-DF2 it grew the metal in 13 of 15 that did (7 if every adsorbate crowds every other, and 4 in RPBE), though two of those were only a Cu precursor's own decomposition. The count stayed at 13 until more of nitrogen's steps were added, which made it 14, but that came after these results had been seen, so the gain is no test. It grew the metal in just 2 of 12 more that had been set aside as poorer tests. It grew a conducting nitride in 2 of 10 that did, and only from 450 °C. Of 28 that gave an oxide, another nitride or nothing, it wrongly grew the conductor in 11 (4 with that crowding), and nothing in 14. With O₂ or O₃ as the only co-reactant, all 12 processes of Co, Cu, Ni and W really gave oxides, but it gave the metal in 7. It was off by a mean 122 K (23% of the absolute temperature; +89 K with its sign) in 11 lowest reported temperatures of growth, most of all on the nitrides, against 79 K for guessing their median. In 11 temperatures of decomposition, many only bounds and none on Cu or Ni, it was off by 264 K (51%; +264 K), or 135 K (26%; +84 K) with graphite, against 66 K. Those figures count as 650 °C the 2 that didn't grow below that, and the 7 that didn't decompose (1 with graphite)."], "members": [{"member": "Ni(CH2CHCH2)2", "note": "With shared crowding, 673 K. Any metal from the precursor by itself grows at this compound face's rates, though it would soon cover the face, so such growth may be false. The precursor's carbon has no sink in the model's main runs, so any that stays shuts the face, and limits the growth by assumption. A lack of deposition by the precursor alone, or a window's upper end, is therefore no sign that it's stable. In the other limit, if its carbon can also become graphite with no barrier, which may be too easy, the precursor alone first goes on depositing at 325 °C in rev-vdW-DF2. Only bare C atoms and chains become graphite, so any other fragments can jam the face, and delay that by over 100 K.", "rev-vdW-DF2": 573.0, "RPBE": 648.0}, {"member": "Ni(CH2CHCH2)Cp", "note": "No temperature can be given in rev-vdW-DF2, r²SCAN+rVV10, optB88-vdW and RPBE. The precursor's carbon has no sink in the model's main runs, so any that stays shuts the face, and limits the growth by assumption. A lack of deposition by the precursor alone, or a window's upper end, is therefore no sign that it's stable. In the other limit, if its carbon can also become graphite with no barrier, which may be too easy, the precursor alone still stops up to 650 °C in rev-vdW-DF2. Other residues, or fragments that don't reach bare C, can still shut the face, so that is no sign of stability either."}, {"member": "Ni(CO)4", "note": "No temperature can be given in RPBE. Any metal from the precursor by itself grows at this compound face's rates, though it would soon cover the face, so such growth may be false. The precursor's carbon has no sink in the model's main runs, so any that stays shuts the face, and limits the growth by assumption. A lack of deposition by the precursor alone, or a window's upper end, is therefore no sign that it's stable. In the other limit, if its carbon can also become graphite with no barrier, which may be too easy, the precursor alone first goes on depositing at 250 °C in rev-vdW-DF2. Only bare C atoms and chains become graphite, so any other fragments can jam the face, and delay that by over 100 K.", "rev-vdW-DF2": 523.0, "r²SCAN+rVV10": 548.0, "optB88-vdW": 548.0}, {"member": "Ni(EtCp)2", "note": "No temperature can be given in RPBE. With shared crowding, none. Any metal from the precursor by itself grows at this compound face's rates, though it would soon cover the face, so such growth may be false. The precursor's carbon has no sink in the model's main runs, so any that stays shuts the face, and limits the growth by assumption. A lack of deposition by the precursor alone, or a window's upper end, is therefore no sign that it's stable. In the other limit, if its carbon can also become graphite with no barrier, which may be too easy, the precursor alone first goes on depositing at 325 °C in rev-vdW-DF2. Only bare C atoms and chains become graphite, so any other fragments can jam the face, and delay that by over 100 K.", "r²SCAN+rVV10": 698.0, "optB88-vdW": 573.0}, {"member": "Ni(Me-amd)2", "note": "With shared crowding, 448 K. Any metal from the precursor by itself grows at this compound face's rates, though it would soon cover the face, so such growth may be false. As the precursor lands, a ligand already lets go of much of its hold on the metal, so its binding includes that, and its first barriers aren't those of the whole molecule. Whether a search finds such a form is partly chance, and can make similar precursors' binding differ by over 2 eV. The precursor's carbon has no sink in the model's main runs, so any that stays shuts the face, and limits the growth by assumption. A lack of deposition by the precursor alone, or a window's upper end, is therefore no sign that it's stable. In the other limit, if its carbon can also become graphite with no barrier, which may be too easy, the precursor alone first goes on depositing at 150 °C in rev-vdW-DF2. Only bare C atoms and chains become graphite, so any other fragments can jam the face, and delay that by over 100 K.", "rev-vdW-DF2": 423.0, "r²SCAN+rVV10": 423.0, "optB88-vdW": 448.0, "RPBE": 523.0}, {"member": "Ni(PF3)4", "note": "None up to 923 K in rev-vdW-DF2, r²SCAN+rVV10, optB88-vdW and RPBE."}, {"member": "Ni(acac)2", "note": "No temperature can be given in rev-vdW-DF2, r²SCAN+rVV10 and RPBE. With shared crowding, 823 K. Any metal from the precursor by itself grows at this compound face's rates, though it would soon cover the face, so such growth may be false. The precursor's carbon has no sink in the model's main runs, so any that stays shuts the face, and limits the growth by assumption. A lack of deposition by the precursor alone, or a window's upper end, is therefore no sign that it's stable. In the other limit, if its carbon can also become graphite with no barrier, which may be too easy, the precursor alone still stops up to 650 °C in rev-vdW-DF2. Other residues, or fragments that don't reach bare C, can still shut the face, so that is no sign of stability either. Near or below the simulated amounts of O*, DFT's layers rebuild the face or react, so their saturation is unsure, and a real face may go on reacting.", "optB88-vdW": 923.0}, {"member": "Ni(dmap)2", "note": "No temperature can be given in rev-vdW-DF2, r²SCAN+rVV10, optB88-vdW and RPBE. As the precursor lands, a ligand already lets go of much of its hold on the metal, so its binding includes that, and its first barriers aren't those of the whole molecule. Whether a search finds such a form is partly chance, and can make similar precursors' binding differ by over 2 eV. The precursor's carbon has no sink in the model's main runs, so any that stays shuts the face, and limits the growth by assumption. A lack of deposition by the precursor alone, or a window's upper end, is therefore no sign that it's stable. In the other limit, if its carbon can also become graphite with no barrier, which may be too easy, the precursor alone still stops up to 650 °C in rev-vdW-DF2. Other residues, or fragments that don't reach bare C, can still shut the face, so that is no sign of stability either. Near or below the simulated amounts of O*, DFT's layers rebuild the face or react, so their saturation is unsure, and a real face may go on reacting."}, {"member": "Ni(iPr-amd)2", "note": "No temperature can be given in rev-vdW-DF2, r²SCAN+rVV10 and RPBE. With shared crowding, 648 K. Any metal from the precursor by itself grows at this compound face's rates, though it would soon cover the face, so such growth may be false. At 550 to 600 °C in optB88-vdW the deposit rises in step with the precursor's dose, though the precursor alone deposits almost nothing. That run has only the shared steps, and may crowd the precursor's own O, N or Si differently, so either result may be false. As the precursor lands, a ligand already lets go of much of its hold on the metal, so its binding includes that, and its first barriers aren't those of the whole molecule. Whether a search finds such a form is partly chance, and can make similar precursors' binding differ by over 2 eV. The precursor's carbon has no sink in the model's main runs, so any that stays shuts the face, and limits the growth by assumption. A lack of deposition by the precursor alone, or a window's upper end, is therefore no sign that it's stable. In the other limit, if its carbon can also become graphite with no barrier, which may be too easy, the precursor alone first goes on depositing at 375 °C in rev-vdW-DF2. Only bare C atoms and chains become graphite, so any other fragments can jam the face, and delay that by over 100 K.", "optB88-vdW": 748.0}, {"member": "Ni(iPr-dad)2", "note": "No temperature can be given in r²SCAN+rVV10 and RPBE. With shared crowding, 673 K. Any metal from the precursor by itself grows at this compound face's rates, though it would soon cover the face, so such growth may be false. The precursor's carbon has no sink in the model's main runs, so any that stays shuts the face, and limits the growth by assumption. A lack of deposition by the precursor alone, or a window's upper end, is therefore no sign that it's stable. In the other limit, if its carbon can also become graphite with no barrier, which may be too easy, the precursor alone first goes on depositing at 375 °C in rev-vdW-DF2. Only bare C atoms and chains become graphite, so any other fragments can jam the face, and delay that by over 100 K.", "rev-vdW-DF2": 873.0, "optB88-vdW": 873.0}, {"member": "Ni(tmeda)Cl2", "note": "No temperature can be given in r²SCAN+rVV10 and RPBE. With shared crowding, 898 K. Any metal from the precursor by itself grows at this compound face's rates, though it would soon cover the face, so such growth may be false. The precursor's carbon has no sink in the model's main runs, so any that stays shuts the face, and limits the growth by assumption. A lack of deposition by the precursor alone, or a window's upper end, is therefore no sign that it's stable. In the other limit, if its carbon can also become graphite with no barrier, which may be too easy, the precursor alone first goes on depositing at 650 °C in rev-vdW-DF2. Only bare C atoms and chains become graphite, so any other fragments can jam the face, and delay that by over 100 K. Each functional takes free Ni(tmeda)Cl2 at its own lowest spin, with 0 unpaired electrons in rev-vdW-DF2, but 2 in r²SCAN+rVV10 and 2 in RPBE. On the face they all began from rev-vdW-DF2's spin, so one that favours another may bind it too weakly, by up to several tenths of an eV.", "rev-vdW-DF2": 923.0, "optB88-vdW": 873.0}, {"member": "NiCl2", "note": "For this halide the functionals may err downhill. rev-vdW-DF2's enthalpy of NiCl2(g) → Ni(s) + Cl2(g) at 25 °C is 0.29 eV, 63% under CCSD(T)'s 0.78 (which uses the metal's measured sublimation), and optB88-vdW's is near it. So their growth, above all by the precursor alone, may be false or begin too cold. Any metal from the precursor by itself grows at this compound face's rates, though it would soon cover the face, so such growth may be false. In rev-vdW-DF2 NiCl2's dose is over 10,000 times its vapour pressure at 50 to 275 °C, so it would probably just condense there. The model doesn't let it, so any growth there may be false.", "rev-vdW-DF2": 473.0, "r²SCAN+rVV10": 923.0, "optB88-vdW": 498.0, "RPBE": 923.0}, {"member": "NiCp(NO)", "note": "No temperature can be given in rev-vdW-DF2, r²SCAN+rVV10, optB88-vdW and RPBE. With shared crowding, 823 K. The precursor's carbon has no sink in the model's main runs, so any that stays shuts the face, and limits the growth by assumption. A lack of deposition by the precursor alone, or a window's upper end, is therefore no sign that it's stable. In the other limit, if its carbon can also become graphite with no barrier, which may be too easy, the precursor alone still stops up to 650 °C in rev-vdW-DF2. Other residues, or fragments that don't reach bare C, can still shut the face, so that is no sign of stability either. Near or below the simulated amounts of N* and O*, DFT's layers rebuild the face or react, so their saturation is unsure, and a real face may go on reacting."}, {"member": "NiCp2", "note": "No temperature can be given in rev-vdW-DF2, r²SCAN+rVV10, optB88-vdW and RPBE. With shared crowding, 898 K. The precursor's carbon has no sink in the model's main runs, so any that stays shuts the face, and limits the growth by assumption. A lack of deposition by the precursor alone, or a window's upper end, is therefore no sign that it's stable. In the other limit, if its carbon can also become graphite with no barrier, which may be too easy, the precursor alone first goes on depositing at 525 °C in rev-vdW-DF2. Only bare C atoms and chains become graphite, so any other fragments can jam the face, and delay that by over 100 K."}]}, {"quantity": "the lowest temperature at which one dose of the precursor by itself leaves a C atom a nm² in broken ligands, in K", "methods_and_checks": ["Our own mean-field simulations of thermal ALD on one face of the film, every 25 °C from 50 to 650 °C, with rate constants from plane-wave DFT: rev-vdW-DF2's structures and vibrations, and each functional's single points. Doses are 10 Pa of the precursor for 2 s and 100 Pa of each co-reactant for 10 s. optB88-vdW is close kin to rev-vdW-DF2, and RPBE has no dispersion, which can give a molecule a false barrier to landing. The model has only the film's own surface and buries free carbon only where a quantity says so, so it can miss the decomposition that ends a real window. It assumes that by-products never return, so that an uphill cycle can run, that a dose of Si or B limits itself, and that just one layer of a compound film can react in a cycle, and mixes freely. It also assumes that H and a co-reactant's own species don't crowd the precursor's, though in DFT's layers they do. Many windows rest on that, so a note gives rev-vdW-DF2's value with shared crowding where it differs. Each cycle has its own list of steps, whose choice can change a carbon-bearing precursor's growth hundreds of times, and decide whether there is any. A full layer can jam, since a step's products need their whole size in it, which can give a false lack of growth. Growth can be very sensitive to those sizes: making one residue 7% smaller cut one cycle's a hundredfold, and giving fragments that differ only in H their own sizes, in place of one, moved some onsets by over 200 K, in several functionals alike. Growth counts as the film's where it's near its composition, the precursor doesn't go on depositing with its residues, and no one foreign solid stays favoured, with over one atom a nm² of its foreign elements on the face, through all the doses (in unlimited growth, the precursor's) of the last cycle, or of most of the last ones where they swing. One usually is after some dose, so a real film may be impure. Growth doesn't count as self-limited where a longer dose of the precursor, or of a co-reactant with Al or Zn, was found to raise the deposit steeply, to several layers. All four functionals put every checked deposition from a halide, a carbonyl or RuO4 too far uphill, by about half of its enthalpy's mean size, so a lack of growth, or etching, may be false even where they agree. This model missed our pass mark against published processes (70% of each outcome right, and temperatures within 50 K, better than guessing their median and 75% in order). So did an earlier version, whose cases guided its changes. It ran at its own doses, on flat faces, and is fitted to no case, but wasn't built blind to any. Growth counted, self-limited or not, at any temperature that the paper tried, unless one foreign solid stayed favoured. The figures are rev-vdW-DF2's. Its new cases are too few for a pass. Of 6 processes that grew the metal, it grew it in 3, but all of those are just old cases with one more dose. In 6 that grew an oxide or a nitride, it grew no metal, but nothing else either. For 7 precursors, its temperatures of decomposition were a mean 219 K from the published ones (42% of the absolute temperature; +162 K with its sign), or 120 K (23%; +40 K) if their carbon can become graphite, against 85 K for guessing their median. Many of the published ones are only upper bounds, and one is disputed. On the old cases, which are no test of the changes, it grew the metal in 19 of the 24 that did (RPBE in 4, and rev-vdW-DF2 in 2 if every adsorbate crowds every other), and wrongly in 3 of the 11 that didn't. It was off by 78 K (16%; +58 K) in 18 lowest reported temperatures of growth, against 47 K for guessing, and by 267 K (50%; +255 K) in 8 of decomposition, or 126 K (24%; +37 K) with graphite, against 86 K. Temperatures outside 50 to 650 °C count as those ends, and without graphite 9 of the 15 precursors didn't decompose below 650 °C. Most of the processes that grew the metal burn the ligands of Ru, Rh or Ir, and none confirms the model's growth from a chloride, or of a silicide or an aluminide. The model also missed our pass mark on published processes for Co, Cu, Ni, Pt, W and four nitrides, with no silicide or aluminide among them. They were listed beforehand, but the model was then changed after runs on closely related cycles, and a few weren't calculated. In rev-vdW-DF2 it grew the metal in 13 of 15 that did (7 if every adsorbate crowds every other, and 4 in RPBE), though two of those were only a Cu precursor's own decomposition. The count stayed at 13 until more of nitrogen's steps were added, which made it 14, but that came after these results had been seen, so the gain is no test. It grew the metal in just 2 of 12 more that had been set aside as poorer tests. It grew a conducting nitride in 2 of 10 that did, and only from 450 °C. Of 28 that gave an oxide, another nitride or nothing, it wrongly grew the conductor in 11 (4 with that crowding), and nothing in 14. With O₂ or O₃ as the only co-reactant, all 12 processes of Co, Cu, Ni and W really gave oxides, but it gave the metal in 7. It was off by a mean 122 K (23% of the absolute temperature; +89 K with its sign) in 11 lowest reported temperatures of growth, most of all on the nitrides, against 79 K for guessing their median. In 11 temperatures of decomposition, many only bounds and none on Cu or Ni, it was off by 264 K (51%; +264 K), or 135 K (26%; +84 K) with graphite, against 66 K. Those figures count as 650 °C the 2 that didn't grow below that, and the 7 that didn't decompose (1 with graphite)."], "members": [{"member": "Ni(CH2CHCH2)2", "note": "Perhaps lower in rev-vdW-DF2, r²SCAN+rVV10, optB88-vdW and RPBE. With shared crowding, 548 K. Any metal from the precursor by itself grows at this compound face's rates, though it would soon cover the face, so such growth may be false. The precursor's carbon has no sink in the model's main runs, so any that stays shuts the face, and limits the growth by assumption. A lack of deposition by the precursor alone, or a window's upper end, is therefore no sign that it's stable. In the other limit, if its carbon can also become graphite with no barrier, which may be too easy, the precursor alone first goes on depositing at 325 °C in rev-vdW-DF2. Only bare C atoms and chains become graphite, so any other fragments can jam the face, and delay that by over 100 K.", "rev-vdW-DF2": 323.0, "r²SCAN+rVV10": 323.0, "optB88-vdW": 323.0, "RPBE": 323.0}, {"member": "Ni(CH2CHCH2)Cp", "note": "Perhaps lower in rev-vdW-DF2, r²SCAN+rVV10 and optB88-vdW. With shared crowding, 473 K. The precursor's carbon has no sink in the model's main runs, so any that stays shuts the face, and limits the growth by assumption. A lack of deposition by the precursor alone, or a window's upper end, is therefore no sign that it's stable. In the other limit, if its carbon can also become graphite with no barrier, which may be too easy, the precursor alone still stops up to 650 °C in rev-vdW-DF2. Other residues, or fragments that don't reach bare C, can still shut the face, so that is no sign of stability either.", "rev-vdW-DF2": 323.0, "r²SCAN+rVV10": 323.0, "optB88-vdW": 323.0, "RPBE": 448.0}, {"member": "Ni(CO)4", "note": "None up to 923 K in rev-vdW-DF2, r²SCAN+rVV10, optB88-vdW and RPBE. Any metal from the precursor by itself grows at this compound face's rates, though it would soon cover the face, so such growth may be false. The precursor's carbon has no sink in the model's main runs, so any that stays shuts the face, and limits the growth by assumption. A lack of deposition by the precursor alone, or a window's upper end, is therefore no sign that it's stable. In the other limit, if its carbon can also become graphite with no barrier, which may be too easy, the precursor alone first goes on depositing at 250 °C in rev-vdW-DF2. Only bare C atoms and chains become graphite, so any other fragments can jam the face, and delay that by over 100 K."}, {"member": "Ni(EtCp)2", "note": "None up to 923 K in RPBE. Perhaps lower in rev-vdW-DF2, r²SCAN+rVV10 and optB88-vdW. Any metal from the precursor by itself grows at this compound face's rates, though it would soon cover the face, so such growth may be false. The precursor's carbon has no sink in the model's main runs, so any that stays shuts the face, and limits the growth by assumption. A lack of deposition by the precursor alone, or a window's upper end, is therefore no sign that it's stable. In the other limit, if its carbon can also become graphite with no barrier, which may be too easy, the precursor alone first goes on depositing at 325 °C in rev-vdW-DF2. Only bare C atoms and chains become graphite, so any other fragments can jam the face, and delay that by over 100 K.", "rev-vdW-DF2": 323.0, "r²SCAN+rVV10": 323.0, "optB88-vdW": 323.0}, {"member": "Ni(Me-amd)2", "note": "Perhaps lower in rev-vdW-DF2, r²SCAN+rVV10, optB88-vdW and RPBE. Any metal from the precursor by itself grows at this compound face's rates, though it would soon cover the face, so such growth may be false. As the precursor lands, a ligand already lets go of much of its hold on the metal, so its binding includes that, and its first barriers aren't those of the whole molecule. Whether a search finds such a form is partly chance, and can make similar precursors' binding differ by over 2 eV. The precursor's carbon has no sink in the model's main runs, so any that stays shuts the face, and limits the growth by assumption. A lack of deposition by the precursor alone, or a window's upper end, is therefore no sign that it's stable. In the other limit, if its carbon can also become graphite with no barrier, which may be too easy, the precursor alone first goes on depositing at 150 °C in rev-vdW-DF2. Only bare C atoms and chains become graphite, so any other fragments can jam the face, and delay that by over 100 K.", "rev-vdW-DF2": 323.0, "r²SCAN+rVV10": 323.0, "optB88-vdW": 323.0, "RPBE": 323.0}, {"member": "Ni(acac)2", "note": "None up to 923 K in RPBE. Perhaps lower in rev-vdW-DF2, r²SCAN+rVV10 and optB88-vdW. Any metal from the precursor by itself grows at this compound face's rates, though it would soon cover the face, so such growth may be false. The precursor's carbon has no sink in the model's main runs, so any that stays shuts the face, and limits the growth by assumption. A lack of deposition by the precursor alone, or a window's upper end, is therefore no sign that it's stable. In the other limit, if its carbon can also become graphite with no barrier, which may be too easy, the precursor alone still stops up to 650 °C in rev-vdW-DF2. Other residues, or fragments that don't reach bare C, can still shut the face, so that is no sign of stability either. Near or below the simulated amounts of O*, DFT's layers rebuild the face or react, so their saturation is unsure, and a real face may go on reacting.", "rev-vdW-DF2": 323.0, "r²SCAN+rVV10": 323.0, "optB88-vdW": 323.0}, {"member": "Ni(dmap)2", "note": "Perhaps lower in rev-vdW-DF2, r²SCAN+rVV10 and optB88-vdW. With shared crowding, 448 K. As the precursor lands, a ligand already lets go of much of its hold on the metal, so its binding includes that, and its first barriers aren't those of the whole molecule. Whether a search finds such a form is partly chance, and can make similar precursors' binding differ by over 2 eV. The precursor's carbon has no sink in the model's main runs, so any that stays shuts the face, and limits the growth by assumption. A lack of deposition by the precursor alone, or a window's upper end, is therefore no sign that it's stable. In the other limit, if its carbon can also become graphite with no barrier, which may be too easy, the precursor alone still stops up to 650 °C in rev-vdW-DF2. Other residues, or fragments that don't reach bare C, can still shut the face, so that is no sign of stability either. Near or below the simulated amounts of O*, DFT's layers rebuild the face or react, so their saturation is unsure, and a real face may go on reacting.", "rev-vdW-DF2": 323.0, "r²SCAN+rVV10": 323.0, "optB88-vdW": 323.0}, {"member": "Ni(iPr-amd)2", "note": "None up to 923 K in RPBE. Perhaps lower in rev-vdW-DF2, r²SCAN+rVV10 and optB88-vdW. Any metal from the precursor by itself grows at this compound face's rates, though it would soon cover the face, so such growth may be false. At 550 to 600 °C in optB88-vdW the deposit rises in step with the precursor's dose, though the precursor alone deposits almost nothing. That run has only the shared steps, and may crowd the precursor's own O, N or Si differently, so either result may be false. As the precursor lands, a ligand already lets go of much of its hold on the metal, so its binding includes that, and its first barriers aren't those of the whole molecule. Whether a search finds such a form is partly chance, and can make similar precursors' binding differ by over 2 eV. The precursor's carbon has no sink in the model's main runs, so any that stays shuts the face, and limits the growth by assumption. A lack of deposition by the precursor alone, or a window's upper end, is therefore no sign that it's stable. In the other limit, if its carbon can also become graphite with no barrier, which may be too easy, the precursor alone first goes on depositing at 375 °C in rev-vdW-DF2. Only bare C atoms and chains become graphite, so any other fragments can jam the face, and delay that by over 100 K.", "rev-vdW-DF2": 323.0, "r²SCAN+rVV10": 323.0, "optB88-vdW": 323.0}, {"member": "Ni(iPr-dad)2", "note": "None up to 923 K in RPBE. Perhaps lower in rev-vdW-DF2, r²SCAN+rVV10 and optB88-vdW. Any metal from the precursor by itself grows at this compound face's rates, though it would soon cover the face, so such growth may be false. The precursor's carbon has no sink in the model's main runs, so any that stays shuts the face, and limits the growth by assumption. A lack of deposition by the precursor alone, or a window's upper end, is therefore no sign that it's stable. In the other limit, if its carbon can also become graphite with no barrier, which may be too easy, the precursor alone first goes on depositing at 375 °C in rev-vdW-DF2. Only bare C atoms and chains become graphite, so any other fragments can jam the face, and delay that by over 100 K.", "rev-vdW-DF2": 323.0, "r²SCAN+rVV10": 323.0, "optB88-vdW": 323.0}, {"member": "Ni(tmeda)Cl2", "note": "None up to 923 K in rev-vdW-DF2, r²SCAN+rVV10, optB88-vdW and RPBE. Any metal from the precursor by itself grows at this compound face's rates, though it would soon cover the face, so such growth may be false. The precursor's carbon has no sink in the model's main runs, so any that stays shuts the face, and limits the growth by assumption. A lack of deposition by the precursor alone, or a window's upper end, is therefore no sign that it's stable. In the other limit, if its carbon can also become graphite with no barrier, which may be too easy, the precursor alone first goes on depositing at 650 °C in rev-vdW-DF2. Only bare C atoms and chains become graphite, so any other fragments can jam the face, and delay that by over 100 K. Each functional takes free Ni(tmeda)Cl2 at its own lowest spin, with 0 unpaired electrons in rev-vdW-DF2, but 2 in r²SCAN+rVV10 and 2 in RPBE. On the face they all began from rev-vdW-DF2's spin, so one that favours another may bind it too weakly, by up to several tenths of an eV."}, {"member": "NiCp(NO)", "note": "With shared crowding, 548 K. The precursor's carbon has no sink in the model's main runs, so any that stays shuts the face, and limits the growth by assumption. A lack of deposition by the precursor alone, or a window's upper end, is therefore no sign that it's stable. In the other limit, if its carbon can also become graphite with no barrier, which may be too easy, the precursor alone still stops up to 650 °C in rev-vdW-DF2. Other residues, or fragments that don't reach bare C, can still shut the face, so that is no sign of stability either. Near or below the simulated amounts of N* and O*, DFT's layers rebuild the face or react, so their saturation is unsure, and a real face may go on reacting.", "rev-vdW-DF2": 373.0, "r²SCAN+rVV10": 373.0, "optB88-vdW": 373.0, "RPBE": 448.0}, {"member": "NiCp2", "note": "None up to 923 K in RPBE. Perhaps lower in rev-vdW-DF2, r²SCAN+rVV10 and optB88-vdW. The precursor's carbon has no sink in the model's main runs, so any that stays shuts the face, and limits the growth by assumption. A lack of deposition by the precursor alone, or a window's upper end, is therefore no sign that it's stable. In the other limit, if its carbon can also become graphite with no barrier, which may be too easy, the precursor alone first goes on depositing at 525 °C in rev-vdW-DF2. Only bare C atoms and chains become graphite, so any other fragments can jam the face, and delay that by over 100 K.", "rev-vdW-DF2": 323.0, "r²SCAN+rVV10": 323.0, "optB88-vdW": 323.0}]}, {"quantity": "the lowest temperature at which the precursor by itself goes on depositing if its carbon can also become graphite with no barrier, in K", "methods_and_checks": ["Our own mean-field simulations of thermal ALD on one face of the film, every 25 °C from 50 to 650 °C, with rate constants from plane-wave DFT: rev-vdW-DF2's structures and vibrations, and each functional's single points. Doses are 10 Pa of the precursor for 2 s and 100 Pa of each co-reactant for 10 s. optB88-vdW is close kin to rev-vdW-DF2, and RPBE has no dispersion, which can give a molecule a false barrier to landing. The model has only the film's own surface and buries free carbon only where a quantity says so, so it can miss the decomposition that ends a real window. It assumes that by-products never return, so that an uphill cycle can run, that a dose of Si or B limits itself, and that just one layer of a compound film can react in a cycle, and mixes freely. It also assumes that H and a co-reactant's own species don't crowd the precursor's, though in DFT's layers they do. Many windows rest on that, so a note gives rev-vdW-DF2's value with shared crowding where it differs. Each cycle has its own list of steps, whose choice can change a carbon-bearing precursor's growth hundreds of times, and decide whether there is any. A full layer can jam, since a step's products need their whole size in it, which can give a false lack of growth. Growth can be very sensitive to those sizes: making one residue 7% smaller cut one cycle's a hundredfold, and giving fragments that differ only in H their own sizes, in place of one, moved some onsets by over 200 K, in several functionals alike. Growth counts as the film's where it's near its composition, the precursor doesn't go on depositing with its residues, and no one foreign solid stays favoured, with over one atom a nm² of its foreign elements on the face, through all the doses (in unlimited growth, the precursor's) of the last cycle, or of most of the last ones where they swing. One usually is after some dose, so a real film may be impure. Growth doesn't count as self-limited where a longer dose of the precursor, or of a co-reactant with Al or Zn, was found to raise the deposit steeply, to several layers. All four functionals put every checked deposition from a halide, a carbonyl or RuO4 too far uphill, by about half of its enthalpy's mean size, so a lack of growth, or etching, may be false even where they agree. This model missed our pass mark against published processes (70% of each outcome right, and temperatures within 50 K, better than guessing their median and 75% in order). So did an earlier version, whose cases guided its changes. It ran at its own doses, on flat faces, and is fitted to no case, but wasn't built blind to any. Growth counted, self-limited or not, at any temperature that the paper tried, unless one foreign solid stayed favoured. The figures are rev-vdW-DF2's. Its new cases are too few for a pass. Of 6 processes that grew the metal, it grew it in 3, but all of those are just old cases with one more dose. In 6 that grew an oxide or a nitride, it grew no metal, but nothing else either. For 7 precursors, its temperatures of decomposition were a mean 219 K from the published ones (42% of the absolute temperature; +162 K with its sign), or 120 K (23%; +40 K) if their carbon can become graphite, against 85 K for guessing their median. Many of the published ones are only upper bounds, and one is disputed. On the old cases, which are no test of the changes, it grew the metal in 19 of the 24 that did (RPBE in 4, and rev-vdW-DF2 in 2 if every adsorbate crowds every other), and wrongly in 3 of the 11 that didn't. It was off by 78 K (16%; +58 K) in 18 lowest reported temperatures of growth, against 47 K for guessing, and by 267 K (50%; +255 K) in 8 of decomposition, or 126 K (24%; +37 K) with graphite, against 86 K. Temperatures outside 50 to 650 °C count as those ends, and without graphite 9 of the 15 precursors didn't decompose below 650 °C. Most of the processes that grew the metal burn the ligands of Ru, Rh or Ir, and none confirms the model's growth from a chloride, or of a silicide or an aluminide. The model also missed our pass mark on published processes for Co, Cu, Ni, Pt, W and four nitrides, with no silicide or aluminide among them. They were listed beforehand, but the model was then changed after runs on closely related cycles, and a few weren't calculated. In rev-vdW-DF2 it grew the metal in 13 of 15 that did (7 if every adsorbate crowds every other, and 4 in RPBE), though two of those were only a Cu precursor's own decomposition. The count stayed at 13 until more of nitrogen's steps were added, which made it 14, but that came after these results had been seen, so the gain is no test. It grew the metal in just 2 of 12 more that had been set aside as poorer tests. It grew a conducting nitride in 2 of 10 that did, and only from 450 °C. Of 28 that gave an oxide, another nitride or nothing, it wrongly grew the conductor in 11 (4 with that crowding), and nothing in 14. With O₂ or O₃ as the only co-reactant, all 12 processes of Co, Cu, Ni and W really gave oxides, but it gave the metal in 7. It was off by a mean 122 K (23% of the absolute temperature; +89 K with its sign) in 11 lowest reported temperatures of growth, most of all on the nitrides, against 79 K for guessing their median. In 11 temperatures of decomposition, many only bounds and none on Cu or Ni, it was off by 264 K (51%; +264 K), or 135 K (26%; +84 K) with graphite, against 66 K. Those figures count as 650 °C the 2 that didn't grow below that, and the 7 that didn't decompose (1 with graphite)."], "members": [{"member": "Ni(CH2CHCH2)2", "note": "With shared crowding, 673 K. Any metal from the precursor by itself grows at this compound face's rates, though it would soon cover the face, so such growth may be false. The precursor's carbon has no sink in the model's main runs, so any that stays shuts the face, and limits the growth by assumption. A lack of deposition by the precursor alone, or a window's upper end, is therefore no sign that it's stable. In the other limit, if its carbon can also become graphite with no barrier, which may be too easy, the precursor alone first goes on depositing at 325 °C in rev-vdW-DF2. Only bare C atoms and chains become graphite, so any other fragments can jam the face, and delay that by over 100 K.", "RPBE": 623.0}, {"member": "Ni(CH2CHCH2)Cp", "note": "No temperature can be given in rev-vdW-DF2, r²SCAN+rVV10 and optB88-vdW. With shared crowding, 923 K. The precursor's carbon has no sink in the model's main runs, so any that stays shuts the face, and limits the growth by assumption. A lack of deposition by the precursor alone, or a window's upper end, is therefore no sign that it's stable. In the other limit, if its carbon can also become graphite with no barrier, which may be too easy, the precursor alone still stops up to 650 °C in rev-vdW-DF2. Other residues, or fragments that don't reach bare C, can still shut the face, so that is no sign of stability either.", "RPBE": 923.0}, {"member": "Ni(CO)4", "note": "No temperature can be given in RPBE. Any metal from the precursor by itself grows at this compound face's rates, though it would soon cover the face, so such growth may be false. The precursor's carbon has no sink in the model's main runs, so any that stays shuts the face, and limits the growth by assumption. A lack of deposition by the precursor alone, or a window's upper end, is therefore no sign that it's stable. In the other limit, if its carbon can also become graphite with no barrier, which may be too easy, the precursor alone first goes on depositing at 250 °C in rev-vdW-DF2. Only bare C atoms and chains become graphite, so any other fragments can jam the face, and delay that by over 100 K.", "rev-vdW-DF2": 523.0, "r²SCAN+rVV10": 548.0, "optB88-vdW": 548.0}, {"member": "Ni(EtCp)2", "note": "No temperature can be given in RPBE. With shared crowding, none. Any metal from the precursor by itself grows at this compound face's rates, though it would soon cover the face, so such growth may be false. The precursor's carbon has no sink in the model's main runs, so any that stays shuts the face, and limits the growth by assumption. A lack of deposition by the precursor alone, or a window's upper end, is therefore no sign that it's stable. In the other limit, if its carbon can also become graphite with no barrier, which may be too easy, the precursor alone first goes on depositing at 325 °C in rev-vdW-DF2. Only bare C atoms and chains become graphite, so any other fragments can jam the face, and delay that by over 100 K.", "r²SCAN+rVV10": 698.0, "optB88-vdW": 573.0}, {"member": "Ni(Me-amd)2", "note": "With shared crowding, 448 K. Any metal from the precursor by itself grows at this compound face's rates, though it would soon cover the face, so such growth may be false. As the precursor lands, a ligand already lets go of much of its hold on the metal, so its binding includes that, and its first barriers aren't those of the whole molecule. Whether a search finds such a form is partly chance, and can make similar precursors' binding differ by over 2 eV. The precursor's carbon has no sink in the model's main runs, so any that stays shuts the face, and limits the growth by assumption. A lack of deposition by the precursor alone, or a window's upper end, is therefore no sign that it's stable. In the other limit, if its carbon can also become graphite with no barrier, which may be too easy, the precursor alone first goes on depositing at 150 °C in rev-vdW-DF2. Only bare C atoms and chains become graphite, so any other fragments can jam the face, and delay that by over 100 K.", "rev-vdW-DF2": 423.0, "r²SCAN+rVV10": 423.0, "optB88-vdW": 448.0, "RPBE": 523.0}, {"member": "Ni(acac)2", "note": "No temperature can be given in rev-vdW-DF2, r²SCAN+rVV10, optB88-vdW and RPBE. Any metal from the precursor by itself grows at this compound face's rates, though it would soon cover the face, so such growth may be false. The precursor's carbon has no sink in the model's main runs, so any that stays shuts the face, and limits the growth by assumption. A lack of deposition by the precursor alone, or a window's upper end, is therefore no sign that it's stable. In the other limit, if its carbon can also become graphite with no barrier, which may be too easy, the precursor alone still stops up to 650 °C in rev-vdW-DF2. Other residues, or fragments that don't reach bare C, can still shut the face, so that is no sign of stability either. Near or below the simulated amounts of O*, DFT's layers rebuild the face or react, so their saturation is unsure, and a real face may go on reacting."}, {"member": "Ni(dmap)2", "note": "No temperature can be given in rev-vdW-DF2, r²SCAN+rVV10, optB88-vdW and RPBE. As the precursor lands, a ligand already lets go of much of its hold on the metal, so its binding includes that, and its first barriers aren't those of the whole molecule. Whether a search finds such a form is partly chance, and can make similar precursors' binding differ by over 2 eV. The precursor's carbon has no sink in the model's main runs, so any that stays shuts the face, and limits the growth by assumption. A lack of deposition by the precursor alone, or a window's upper end, is therefore no sign that it's stable. In the other limit, if its carbon can also become graphite with no barrier, which may be too easy, the precursor alone still stops up to 650 °C in rev-vdW-DF2. Other residues, or fragments that don't reach bare C, can still shut the face, so that is no sign of stability either. Near or below the simulated amounts of O*, DFT's layers rebuild the face or react, so their saturation is unsure, and a real face may go on reacting."}, {"member": "Ni(iPr-amd)2", "note": "No temperature can be given in RPBE. Any metal from the precursor by itself grows at this compound face's rates, though it would soon cover the face, so such growth may be false. At 550 to 600 °C in optB88-vdW the deposit rises in step with the precursor's dose, though the precursor alone deposits almost nothing. That run has only the shared steps, and may crowd the precursor's own O, N or Si differently, so either result may be false. As the precursor lands, a ligand already lets go of much of its hold on the metal, so its binding includes that, and its first barriers aren't those of the whole molecule. Whether a search finds such a form is partly chance, and can make similar precursors' binding differ by over 2 eV. The precursor's carbon has no sink in the model's main runs, so any that stays shuts the face, and limits the growth by assumption. A lack of deposition by the precursor alone, or a window's upper end, is therefore no sign that it's stable. In the other limit, if its carbon can also become graphite with no barrier, which may be too easy, the precursor alone first goes on depositing at 375 °C in rev-vdW-DF2. Only bare C atoms and chains become graphite, so any other fragments can jam the face, and delay that by over 100 K.", "rev-vdW-DF2": 648.0, "r²SCAN+rVV10": 698.0, "optB88-vdW": 673.0}, {"member": "Ni(iPr-dad)2", "note": "No temperature can be given in RPBE. With shared crowding, none. Any metal from the precursor by itself grows at this compound face's rates, though it would soon cover the face, so such growth may be false. The precursor's carbon has no sink in the model's main runs, so any that stays shuts the face, and limits the growth by assumption. A lack of deposition by the precursor alone, or a window's upper end, is therefore no sign that it's stable. In the other limit, if its carbon can also become graphite with no barrier, which may be too easy, the precursor alone first goes on depositing at 375 °C in rev-vdW-DF2. Only bare C atoms and chains become graphite, so any other fragments can jam the face, and delay that by over 100 K.", "rev-vdW-DF2": 648.0, "r²SCAN+rVV10": 698.0, "optB88-vdW": 673.0}, {"member": "Ni(tmeda)Cl2", "note": "No temperature can be given in r²SCAN+rVV10. With shared crowding, 898 K. Any metal from the precursor by itself grows at this compound face's rates, though it would soon cover the face, so such growth may be false. The precursor's carbon has no sink in the model's main runs, so any that stays shuts the face, and limits the growth by assumption. A lack of deposition by the precursor alone, or a window's upper end, is therefore no sign that it's stable. In the other limit, if its carbon can also become graphite with no barrier, which may be too easy, the precursor alone first goes on depositing at 650 °C in rev-vdW-DF2. Only bare C atoms and chains become graphite, so any other fragments can jam the face, and delay that by over 100 K. Each functional takes free Ni(tmeda)Cl2 at its own lowest spin, with 0 unpaired electrons in rev-vdW-DF2, but 2 in r²SCAN+rVV10 and 2 in RPBE. On the face they all began from rev-vdW-DF2's spin, so one that favours another may bind it too weakly, by up to several tenths of an eV.", "rev-vdW-DF2": 923.0, "optB88-vdW": 898.0, "RPBE": 848.0}, {"member": "NiCp(NO)", "note": "No temperature can be given in rev-vdW-DF2, r²SCAN+rVV10, optB88-vdW and RPBE. With shared crowding, 798 K. The precursor's carbon has no sink in the model's main runs, so any that stays shuts the face, and limits the growth by assumption. A lack of deposition by the precursor alone, or a window's upper end, is therefore no sign that it's stable. In the other limit, if its carbon can also become graphite with no barrier, which may be too easy, the precursor alone still stops up to 650 °C in rev-vdW-DF2. Other residues, or fragments that don't reach bare C, can still shut the face, so that is no sign of stability either. Near or below the simulated amounts of N* and O*, DFT's layers rebuild the face or react, so their saturation is unsure, and a real face may go on reacting."}, {"member": "NiCp2", "note": "No temperature can be given in RPBE. With shared crowding, 823 K. The precursor's carbon has no sink in the model's main runs, so any that stays shuts the face, and limits the growth by assumption. A lack of deposition by the precursor alone, or a window's upper end, is therefore no sign that it's stable. In the other limit, if its carbon can also become graphite with no barrier, which may be too easy, the precursor alone first goes on depositing at 525 °C in rev-vdW-DF2. Only bare C atoms and chains become graphite, so any other fragments can jam the face, and delay that by over 100 K.", "rev-vdW-DF2": 798.0, "r²SCAN+rVV10": 773.0, "optB88-vdW": 773.0}]}, {"quantity": "the width of the film's window of self-limited growth up to 400 °C, in K (25 for each temperature in it)", "methods_and_checks": ["Our own mean-field simulations of thermal ALD on one face of the film, every 25 °C from 50 to 650 °C, with rate constants from plane-wave DFT: rev-vdW-DF2's structures and vibrations, and each functional's single points. Doses are 10 Pa of the precursor for 2 s and 100 Pa of each co-reactant for 10 s. optB88-vdW is close kin to rev-vdW-DF2, and RPBE has no dispersion, which can give a molecule a false barrier to landing. The model has only the film's own surface and buries free carbon only where a quantity says so, so it can miss the decomposition that ends a real window. It assumes that by-products never return, so that an uphill cycle can run, that a dose of Si or B limits itself, and that just one layer of a compound film can react in a cycle, and mixes freely. It also assumes that H and a co-reactant's own species don't crowd the precursor's, though in DFT's layers they do. Many windows rest on that, so a note gives rev-vdW-DF2's value with shared crowding where it differs. Each cycle has its own list of steps, whose choice can change a carbon-bearing precursor's growth hundreds of times, and decide whether there is any. A full layer can jam, since a step's products need their whole size in it, which can give a false lack of growth. Growth can be very sensitive to those sizes: making one residue 7% smaller cut one cycle's a hundredfold, and giving fragments that differ only in H their own sizes, in place of one, moved some onsets by over 200 K, in several functionals alike. Growth counts as the film's where it's near its composition, the precursor doesn't go on depositing with its residues, and no one foreign solid stays favoured, with over one atom a nm² of its foreign elements on the face, through all the doses (in unlimited growth, the precursor's) of the last cycle, or of most of the last ones where they swing. One usually is after some dose, so a real film may be impure. Growth doesn't count as self-limited where a longer dose of the precursor, or of a co-reactant with Al or Zn, was found to raise the deposit steeply, to several layers. All four functionals put every checked deposition from a halide, a carbonyl or RuO4 too far uphill, by about half of its enthalpy's mean size, so a lack of growth, or etching, may be false even where they agree. This model missed our pass mark against published processes (70% of each outcome right, and temperatures within 50 K, better than guessing their median and 75% in order). So did an earlier version, whose cases guided its changes. It ran at its own doses, on flat faces, and is fitted to no case, but wasn't built blind to any. Growth counted, self-limited or not, at any temperature that the paper tried, unless one foreign solid stayed favoured. The figures are rev-vdW-DF2's. Its new cases are too few for a pass. Of 6 processes that grew the metal, it grew it in 3, but all of those are just old cases with one more dose. In 6 that grew an oxide or a nitride, it grew no metal, but nothing else either. For 7 precursors, its temperatures of decomposition were a mean 219 K from the published ones (42% of the absolute temperature; +162 K with its sign), or 120 K (23%; +40 K) if their carbon can become graphite, against 85 K for guessing their median. Many of the published ones are only upper bounds, and one is disputed. On the old cases, which are no test of the changes, it grew the metal in 19 of the 24 that did (RPBE in 4, and rev-vdW-DF2 in 2 if every adsorbate crowds every other), and wrongly in 3 of the 11 that didn't. It was off by 78 K (16%; +58 K) in 18 lowest reported temperatures of growth, against 47 K for guessing, and by 267 K (50%; +255 K) in 8 of decomposition, or 126 K (24%; +37 K) with graphite, against 86 K. Temperatures outside 50 to 650 °C count as those ends, and without graphite 9 of the 15 precursors didn't decompose below 650 °C. Most of the processes that grew the metal burn the ligands of Ru, Rh or Ir, and none confirms the model's growth from a chloride, or of a silicide or an aluminide. The model also missed our pass mark on published processes for Co, Cu, Ni, Pt, W and four nitrides, with no silicide or aluminide among them. They were listed beforehand, but the model was then changed after runs on closely related cycles, and a few weren't calculated. In rev-vdW-DF2 it grew the metal in 13 of 15 that did (7 if every adsorbate crowds every other, and 4 in RPBE), though two of those were only a Cu precursor's own decomposition. The count stayed at 13 until more of nitrogen's steps were added, which made it 14, but that came after these results had been seen, so the gain is no test. It grew the metal in just 2 of 12 more that had been set aside as poorer tests. It grew a conducting nitride in 2 of 10 that did, and only from 450 °C. Of 28 that gave an oxide, another nitride or nothing, it wrongly grew the conductor in 11 (4 with that crowding), and nothing in 14. With O₂ or O₃ as the only co-reactant, all 12 processes of Co, Cu, Ni and W really gave oxides, but it gave the metal in 7. It was off by a mean 122 K (23% of the absolute temperature; +89 K with its sign) in 11 lowest reported temperatures of growth, most of all on the nitrides, against 79 K for guessing their median. In 11 temperatures of decomposition, many only bounds and none on Cu or Ni, it was off by 264 K (51%; +264 K), or 135 K (26%; +84 K) with graphite, against 66 K. Those figures count as 650 °C the 2 that didn't grow below that, and the 7 that didn't decompose (1 with graphite)."], "members": [{"member": "Ni(CH2CHCH2)2", "note": "Any metal from the precursor by itself grows at this compound face's rates, though it would soon cover the face, so such growth may be false. The precursor's carbon has no sink in the model's main runs, so any that stays shuts the face, and limits the growth by assumption. A lack of deposition by the precursor alone, or a window's upper end, is therefore no sign that it's stable. In the other limit, if its carbon can also become graphite with no barrier, which may be too easy, the precursor alone first goes on depositing at 325 °C in rev-vdW-DF2. Only bare C atoms and chains become graphite, so any other fragments can jam the face, and delay that by over 100 K.", "rev-vdW-DF2": 0.0, "r²SCAN+rVV10": 0.0, "optB88-vdW": 0.0, "RPBE": 0.0}, {"member": "Ni(CH2CHCH2)Cp", "note": "The precursor's carbon has no sink in the model's main runs, so any that stays shuts the face, and limits the growth by assumption. A lack of deposition by the precursor alone, or a window's upper end, is therefore no sign that it's stable. In the other limit, if its carbon can also become graphite with no barrier, which may be too easy, the precursor alone still stops up to 650 °C in rev-vdW-DF2. Other residues, or fragments that don't reach bare C, can still shut the face, so that is no sign of stability either. ", "rev-vdW-DF2": 0.0, "r²SCAN+rVV10": 0.0, "optB88-vdW": 0.0, "RPBE": 0.0}, {"member": "Ni(CO)4", "note": "Any metal from the precursor by itself grows at this compound face's rates, though it would soon cover the face, so such growth may be false. The precursor's carbon has no sink in the model's main runs, so any that stays shuts the face, and limits the growth by assumption. A lack of deposition by the precursor alone, or a window's upper end, is therefore no sign that it's stable. In the other limit, if its carbon can also become graphite with no barrier, which may be too easy, the precursor alone first goes on depositing at 250 °C in rev-vdW-DF2. Only bare C atoms and chains become graphite, so any other fragments can jam the face, and delay that by over 100 K.", "rev-vdW-DF2": 0.0, "r²SCAN+rVV10": 0.0, "optB88-vdW": 0.0, "RPBE": 0.0}, {"member": "Ni(EtCp)2", "note": "Any metal from the precursor by itself grows at this compound face's rates, though it would soon cover the face, so such growth may be false. The precursor's carbon has no sink in the model's main runs, so any that stays shuts the face, and limits the growth by assumption. A lack of deposition by the precursor alone, or a window's upper end, is therefore no sign that it's stable. In the other limit, if its carbon can also become graphite with no barrier, which may be too easy, the precursor alone first goes on depositing at 325 °C in rev-vdW-DF2. Only bare C atoms and chains become graphite, so any other fragments can jam the face, and delay that by over 100 K. Growth counts as self-limited at 525 to 650 °C in r²SCAN+rVV10, though it's unlimited at a lower temperature. Only thresholds tell the two apart, so it may still rise in step with the dose.", "rev-vdW-DF2": 0.0, "r²SCAN+rVV10": 0.0, "optB88-vdW": 0.0, "RPBE": 0.0}, {"member": "Ni(Me-amd)2", "note": "Any metal from the precursor by itself grows at this compound face's rates, though it would soon cover the face, so such growth may be false. As the precursor lands, a ligand already lets go of much of its hold on the metal, so its binding includes that, and its first barriers aren't those of the whole molecule. Whether a search finds such a form is partly chance, and can make similar precursors' binding differ by over 2 eV. The precursor's carbon has no sink in the model's main runs, so any that stays shuts the face, and limits the growth by assumption. A lack of deposition by the precursor alone, or a window's upper end, is therefore no sign that it's stable. In the other limit, if its carbon can also become graphite with no barrier, which may be too easy, the precursor alone first goes on depositing at 150 °C in rev-vdW-DF2. Only bare C atoms and chains become graphite, so any other fragments can jam the face, and delay that by over 100 K. Growth counts as self-limited at 425 °C in r²SCAN+rVV10, though it's unlimited at a lower temperature. Only thresholds tell the two apart, so it may still rise in step with the dose. ", "rev-vdW-DF2": 0.0, "r²SCAN+rVV10": 0.0, "optB88-vdW": 0.0, "RPBE": 0.0}, {"member": "Ni(PF3)4", "rev-vdW-DF2": 0.0, "r²SCAN+rVV10": 0.0, "optB88-vdW": 0.0, "RPBE": 0.0}, {"member": "Ni(acac)2", "note": "Any metal from the precursor by itself grows at this compound face's rates, though it would soon cover the face, so such growth may be false. The precursor's carbon has no sink in the model's main runs, so any that stays shuts the face, and limits the growth by assumption. A lack of deposition by the precursor alone, or a window's upper end, is therefore no sign that it's stable. In the other limit, if its carbon can also become graphite with no barrier, which may be too easy, the precursor alone still stops up to 650 °C in rev-vdW-DF2. Other residues, or fragments that don't reach bare C, can still shut the face, so that is no sign of stability either. Near or below the simulated amounts of O*, DFT's layers rebuild the face or react, so their saturation is unsure, and a real face may go on reacting.", "rev-vdW-DF2": 0.0, "r²SCAN+rVV10": 0.0, "optB88-vdW": 0.0, "RPBE": 0.0}, {"member": "Ni(dmap)2", "note": "As the precursor lands, a ligand already lets go of much of its hold on the metal, so its binding includes that, and its first barriers aren't those of the whole molecule. Whether a search finds such a form is partly chance, and can make similar precursors' binding differ by over 2 eV. The precursor's carbon has no sink in the model's main runs, so any that stays shuts the face, and limits the growth by assumption. A lack of deposition by the precursor alone, or a window's upper end, is therefore no sign that it's stable. In the other limit, if its carbon can also become graphite with no barrier, which may be too easy, the precursor alone still stops up to 650 °C in rev-vdW-DF2. Other residues, or fragments that don't reach bare C, can still shut the face, so that is no sign of stability either. Near or below the simulated amounts of O*, DFT's layers rebuild the face or react, so their saturation is unsure, and a real face may go on reacting.", "rev-vdW-DF2": 0.0, "r²SCAN+rVV10": 0.0, "optB88-vdW": 0.0, "RPBE": 0.0}, {"member": "Ni(iPr-amd)2", "note": "Any metal from the precursor by itself grows at this compound face's rates, though it would soon cover the face, so such growth may be false. At 550 to 600 °C in optB88-vdW the deposit rises in step with the precursor's dose, though the precursor alone deposits almost nothing. That run has only the shared steps, and may crowd the precursor's own O, N or Si differently, so either result may be false. As the precursor lands, a ligand already lets go of much of its hold on the metal, so its binding includes that, and its first barriers aren't those of the whole molecule. Whether a search finds such a form is partly chance, and can make similar precursors' binding differ by over 2 eV. The precursor's carbon has no sink in the model's main runs, so any that stays shuts the face, and limits the growth by assumption. A lack of deposition by the precursor alone, or a window's upper end, is therefore no sign that it's stable. In the other limit, if its carbon can also become graphite with no barrier, which may be too easy, the precursor alone first goes on depositing at 375 °C in rev-vdW-DF2. Only bare C atoms and chains become graphite, so any other fragments can jam the face, and delay that by over 100 K. Growth counts as self-limited at 525 °C in optB88-vdW, though it's unlimited at a lower temperature. Only thresholds tell the two apart, so it may still rise in step with the dose.", "rev-vdW-DF2": 0.0, "r²SCAN+rVV10": 0.0, "optB88-vdW": 0.0, "RPBE": 0.0}, {"member": "Ni(iPr-dad)2", "note": "Any metal from the precursor by itself grows at this compound face's rates, though it would soon cover the face, so such growth may be false. The precursor's carbon has no sink in the model's main runs, so any that stays shuts the face, and limits the growth by assumption. A lack of deposition by the precursor alone, or a window's upper end, is therefore no sign that it's stable. In the other limit, if its carbon can also become graphite with no barrier, which may be too easy, the precursor alone first goes on depositing at 375 °C in rev-vdW-DF2. Only bare C atoms and chains become graphite, so any other fragments can jam the face, and delay that by over 100 K. ", "rev-vdW-DF2": 0.0, "r²SCAN+rVV10": 0.0, "optB88-vdW": 0.0, "RPBE": 0.0}, {"member": "Ni(tmeda)Cl2", "note": "With shared crowding, 0 K. At 350 °C in rev-vdW-DF2; 425 to 475 °C in r²SCAN+rVV10 the deposit's ratio of Si to Ni is over an eighth off 1, so some or all of it is another silicide or the metal, though it counts as NiSi. Any metal from the precursor by itself grows at this compound face's rates, though it would soon cover the face, so such growth may be false. The precursor's carbon has no sink in the model's main runs, so any that stays shuts the face, and limits the growth by assumption. A lack of deposition by the precursor alone, or a window's upper end, is therefore no sign that it's stable. In the other limit, if its carbon can also become graphite with no barrier, which may be too easy, the precursor alone first goes on depositing at 650 °C in rev-vdW-DF2. Only bare C atoms and chains become graphite, so any other fragments can jam the face, and delay that by over 100 K. Each functional takes free Ni(tmeda)Cl2 at its own lowest spin, with 0 unpaired electrons in rev-vdW-DF2, but 2 in r²SCAN+rVV10 and 2 in RPBE. On the face they all began from rev-vdW-DF2's spin, so one that favours another may bind it too weakly, by up to several tenths of an eV. At 200 °C in optB88-vdW, where no growth is given, Ni starts to deposit within 200 more cycles, though perhaps not as the pure film. A functional was run so long at one temperature at most, so growth may start late at others too. At 200 °C in rev-vdW-DF2 the cycles don't settle, but swing, and their mean is given. Such swings need the model's uniform layer, and may not be real. In rev-vdW-DF2 at 350 to 400 °C a dose converts or removes nearly all of the main solid in the one layer within reach, so with a deeper reach it might go on.", "rev-vdW-DF2": 75.0, "r²SCAN+rVV10": 0.0, "RPBE": 0.0}, {"member": "NiCl2", "note": "At 375 to 650 °C in rev-vdW-DF2; 425 to 525 °C in r²SCAN+rVV10; 375 to 400 °C in optB88-vdW the deposit's ratio of Si to Ni is over an eighth off 1, so some or all of it is another silicide or the metal, though it counts as NiSi. For this halide the functionals may err downhill. rev-vdW-DF2's enthalpy of NiCl2(g) → Ni(s) + Cl2(g) at 25 °C is 0.29 eV, 63% under CCSD(T)'s 0.78 (which uses the metal's measured sublimation), and optB88-vdW's is near it. So their growth, above all by the precursor alone, may be false or begin too cold. Any metal from the precursor by itself grows at this compound face's rates, though it would soon cover the face, so such growth may be false. In rev-vdW-DF2 NiCl2's dose is over 10,000 times its vapour pressure at 50 to 275 °C, so it would probably just condense there. The model doesn't let it, so any growth there may be false. Growth counts as self-limited at 225 to 525 °C in optB88-vdW, though it's unlimited at a lower temperature. Only thresholds tell the two apart, so it may still rise in step with the dose. In rev-vdW-DF2 at 275 to 400 °C a dose converts or removes nearly all of the main solid in the one layer within reach, so with a deeper reach it might go on.", "rev-vdW-DF2": 0.0, "r²SCAN+rVV10": 0.0, "RPBE": 0.0}, {"member": "NiCp(NO)", "note": "The precursor's carbon has no sink in the model's main runs, so any that stays shuts the face, and limits the growth by assumption. A lack of deposition by the precursor alone, or a window's upper end, is therefore no sign that it's stable. In the other limit, if its carbon can also become graphite with no barrier, which may be too easy, the precursor alone still stops up to 650 °C in rev-vdW-DF2. Other residues, or fragments that don't reach bare C, can still shut the face, so that is no sign of stability either. Near or below the simulated amounts of N* and O*, DFT's layers rebuild the face or react, so their saturation is unsure, and a real face may go on reacting.", "rev-vdW-DF2": 0.0, "r²SCAN+rVV10": 0.0, "optB88-vdW": 0.0, "RPBE": 0.0}, {"member": "NiCp2", "note": "The precursor's carbon has no sink in the model's main runs, so any that stays shuts the face, and limits the growth by assumption. A lack of deposition by the precursor alone, or a window's upper end, is therefore no sign that it's stable. In the other limit, if its carbon can also become graphite with no barrier, which may be too easy, the precursor alone first goes on depositing at 525 °C in rev-vdW-DF2. Only bare C atoms and chains become graphite, so any other fragments can jam the face, and delay that by over 100 K. ", "rev-vdW-DF2": 0.0, "r²SCAN+rVV10": 0.0, "optB88-vdW": 0.0, "RPBE": 0.0}]}]}